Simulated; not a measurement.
{"series": "N replaced by 3 F (2/3 for each (1×1) cell), on bare (10-10) faces of the class: nitride", "what_changes": "the material, and with it the slab's cell and thickness", "about": "These values are gathered from the members' own records, and the series may have further members that aren't given here. A pair of members is compared in the methods that have both. The methods disagree on it if two put it in opposite orders, each by more than any stated margin, and it's otherwise too close to tell if one is within that margin. Signs are counted likewise. A percentage is null where the mean size is within the margin. Agreement between methods doesn't show that they're right.", "quantities": [{"quantity": "the mean energy of N(surface) + 3 HF(g) → 3 F(surface) + NH₃(g), in eV", "methods_and_checks": ["r²SCAN+rVV10, on the lowest structures that a search on learned potentials and DFT's relaxations found. A mean or a change counts from the starting surface. RPBE, rev-vdW-DF2 and HSE06 are single points on the r²SCAN+rVV10 structures and lattice, and of those only rev-vdW-DF2 has dispersion. The cell keeps the untreated lattice, so a modified layer can be strained. Energies have no zero-point, thermal or spin–orbit terms, and none is a barrier. These values haven't been checked against measurements."], "members": [{"member": "bare AlN(10-10), at 4.3 per nm²", "note": "Back bonds broken in the cell, besides those of the atoms that were exchanged: 2. Added atoms that lie beneath a neighbour: 1. Atoms other than H, N, O, S and halogens that lie over 1.2 Å from the starting places that they best match: 2 Al (up to 6.1 Å; 2 lifted by over 1.5 Å, and at most 2.2). New bonds among the surface's own atoms: 3 Al–N.", "r²SCAN+rVV10": -5.76, "RPBE": -4.95, "rev-vdW-DF2": -5.29, "HSE06": -5.31}, {"member": "bare GaN(10-10), at 4.1 per nm²", "note": "Back bonds broken in the cell, besides those of the atoms that were exchanged: 0. Added atoms that lie beneath a neighbour: 0. Atoms other than H, N, O, S and halogens that lie over 1.2 Å from the starting places that they best match: 2 Ga (up to 4.7 Å; 1 lifted by over 1.5 Å, and at most 2.1). New bonds among the surface's own atoms: 2 Ga–N.", "r²SCAN+rVV10": -3.67, "RPBE": -2.83, "rev-vdW-DF2": -3.16, "HSE06": -3.18}], "agreement": {"margin": 0.03, "all methods": {"on_each_member's_sign": {"agree": 2, "disagree": 0}, "on_each_pair's_order": {"agree": 1, "disagree": 0}}, "RPBE against r²SCAN+rVV10": {"on_each_member's_sign": {"agree": 2, "disagree": 0}, "on_each_pair's_order": {"agree": 1, "disagree": 0}, "mean_difference": 0.825, "mean_absolute_difference_as_percent_of_the_mean_size": 17.5, "mean_absolute_difference_in_changes_between_members_as_percent_of_their_mean_size": 1.4}, "rev-vdW-DF2 against r²SCAN+rVV10": {"on_each_member's_sign": {"agree": 2, "disagree": 0}, "on_each_pair's_order": {"agree": 1, "disagree": 0}, "mean_difference": 0.49, "mean_absolute_difference_as_percent_of_the_mean_size": 10.4, "mean_absolute_difference_in_changes_between_members_as_percent_of_their_mean_size": 1.9}, "HSE06 against r²SCAN+rVV10": {"on_each_member's_sign": {"agree": 2, "disagree": 0}, "on_each_pair's_order": {"agree": 1, "disagree": 0}, "mean_difference": 0.47, "mean_absolute_difference_as_percent_of_the_mean_size": 10.0, "mean_absolute_difference_in_changes_between_members_as_percent_of_their_mean_size": 1.9}}}, {"quantity": "the rise of the vacuum level over the slab's inside, in eV", "methods_and_checks": ["r²SCAN+rVV10, on the lowest structures that a search on learned potentials and DFT's relaxations found. A mean or a change counts from the starting surface. RPBE, rev-vdW-DF2 and HSE06 are single points on the r²SCAN+rVV10 structures and lattice, and of those only rev-vdW-DF2 has dispersion. The cell keeps the untreated lattice, so a modified layer can be strained. Energies have no zero-point, thermal or spin–orbit terms, and none is a barrier. These values haven't been checked against measurements. A rebuilt layer's shift of levels depends on the structure that its search ended in, which all the methods share. In 76 such layers a second search moved it by a mean 22% (0.24 eV) in r²SCAN+rVV10, and by up to 2 eV, with a change of sign. It moved 78 plain overlayers' shifts by a mean 4%, and seven of those by 0.05 to 0.5 eV."], "members": [{"member": "bare AlN(10-10), at 4.3 per nm²", "r²SCAN+rVV10": 2.25, "RPBE": 2.23, "rev-vdW-DF2": 2.14, "HSE06": 2.44}, {"member": "bare GaN(10-10), at 4.1 per nm²", "r²SCAN+rVV10": 2.49, "RPBE": 2.46, "rev-vdW-DF2": 2.39, "HSE06": 2.73}], "agreement": {"margin": 0.03, "all methods": {"on_each_member's_sign": {"agree": 2, "disagree": 0}, "on_each_pair's_order": {"agree": 1, "disagree": 0}}, "RPBE against r²SCAN+rVV10": {"on_each_member's_sign": {"agree": 2, "disagree": 0}, "on_each_pair's_order": {"agree": 1, "disagree": 0}, "mean_difference": -0.025, "mean_absolute_difference_as_percent_of_the_mean_size": 1.1, "mean_absolute_difference_in_changes_between_members_as_percent_of_their_mean_size": 4.2}, "rev-vdW-DF2 against r²SCAN+rVV10": {"on_each_member's_sign": {"agree": 2, "disagree": 0}, "on_each_pair's_order": {"agree": 1, "disagree": 0}, "mean_difference": -0.105, "mean_absolute_difference_as_percent_of_the_mean_size": 4.4, "mean_absolute_difference_in_changes_between_members_as_percent_of_their_mean_size": 4.2}, "HSE06 against r²SCAN+rVV10": {"on_each_member's_sign": {"agree": 2, "disagree": 0}, "on_each_pair's_order": {"agree": 1, "disagree": 0}, "mean_difference": 0.215, "mean_absolute_difference_as_percent_of_the_mean_size": 9.1, "mean_absolute_difference_in_changes_between_members_as_percent_of_their_mean_size": 20.8}}}]}